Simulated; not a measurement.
{"material": "Pnma Cr₃C₂(001) on I4/mmm Ba₄Sb₂O(101)", "family": "metals on semiconductors and insulators", "design": {"substrate": "Ba4Sb2O", "film": "Cr3C2", "fit": 1}, "method": "One abrupt interface between two stoichiometric slabs in vacuum, at 0 K, with the film strained to the substrate. Indices are on the axes of each space group's standard setting. Each crystal was relaxed beforehand in r²SCAN+rVV10 in VASP. The learned potential PET-MAD ranked its faces and endings, and with D3 chose the arrangement, and but for magnetic metals and some other magnets set the film's thinning and inner displacements and each slab's far face, which DFT holds as they are. r²SCAN+rVV10 in our DFT code (PAW, 480 eV, dipole correction) relaxed up to 6 Å on each side of the interface, and the same atoms of each slab alone, for up to three pairs of endings. The values are those of the pair with the highest work of separation less the cost of its two cuts, which is the potential's less what the bare slabs gain in DFT. Band edges are those of the unstrained bulk crystals in HSE06, plus any spin–orbit shift from r²SCAN in VASP, lined up by the atoms' potentials in each slab's middle, and followed to the interface along any field there.", "check_against_measurements": {"summary": "The barriers were compared with published measurements on 249 pairs, whatever face was measured and with a pair's two barriers related by its measured gap, and were 0.45 eV off for electrons and 0.53 for holes (root mean square), with the largest misses on wide gaps. Their differences between two substrates under one metal beat predicting none, though for electrons only narrowly without the gaps of over 5 eV, but those between two metals on one substrate didn't: they were 0.44 eV off against 0.38, though 70% of those measured at 0.2 eV or more had the right sign. The works were compared with those of 62 pairs, mostly from liquid drops on ceramics or glass and then raised by 28% (the median by which the solid metals' calculated surface energies exceed their liquids' measured surface tensions), and were 0.76 J/m² too high on average, most of all on nitrides, SiC and diamond, and their differences were worse than predicting none (1.04 against 0.54 J/m²). The dipole is unchecked. Where two metals' barriers were calculated to differ by 0.65 eV or more, the measured difference was typically a third of that, so a ranking of metals is the calculation's, and may not hold in real contacts. The 25 electron barriers that were calculated at 0.6 eV or less, with 1.5 eV or more for holes, were 0.5 eV too low on average. About a fifth of the library was added after this comparison: most of its magnets, ordered alloys and semimetals, every crystal of over 24 atoms, and those with Pr, Nd or a noble gas. Eleven electron barriers with those metals, seven of them Cr's, were then 0.77 eV off, or 0.43 without Cr on BN, which was 2.2 eV too low. Three more were stopped unfinished.", "properties": {"electron barrier": {"bar": "missed, with an error in a change of substrate of 0.63 eV, against a bar of 0.40 and 1.31 for predicting no change", "least_change_taken_as_resolved": "0.65 eV"}, "hole barrier": {"bar": "missed, with an error in a change of substrate of 0.80 eV, against a bar of 0.40 and 1.71 for predicting no change", "least_change_taken_as_resolved": "0.8 eV"}}, "failed": {"a barrier's change between two metals on one substrate": "an error of 0.44 eV, against a bar of 0.40 and 0.38 for predicting no change", "work of separation": "an error in a change of 1.04 J/m², against a bar of 0.45 and 0.54 for predicting no change"}}, "known_limit": "Against measurements of liquid metals on crystals with a gap, this method's works of separation did worse than predicting no change. They are those of ideal, clean faces, and can be many times the measured ones, above all on diamond, SiC and nitrides. Our DFT code often warns that a k-mesh, which is shifted off Γ, lacks the crystal's symmetry. For 107 bulk crystals with that warning, the HSE06 gaps were within 0.1 eV of VASP's. Its effect on the slabs is untested.", "warnings": ["Cr₃C₂ is taken to have no magnetic order, and so has no spin here, whether or not r²SCAN would give it a moment.", "Nothing tests how far the two crystals would react in time, or whether this interface could be grown. Other faces, endings or oxygen contents can give very different values."], "caution": "Some of these results are doubtful; see the notes after them.", "substrate": {"formula": "Ba4Sb2O", "space_group": "I4/mmm", "lattice_lengths_A": [5.251, 5.251, 18.231], "face": "(101)", "cells_in_the_ending": 1, "outer_planes_before_relaxing": "Ba, Sb at 1.0 Å, Ba at 1.7 Å, Sb at 2.4 Å", "on_the_relaxed_bare_face": "each element's outermost atom lies at a depth of 0.0 Å for Ba, 0.9 Å for Sb and 3.7 Å for O", "hse06_gap_eV": 0.96, "r2scan_rvv10_gap_without_spin_orbit_coupling_eV": 0.91, "spin_orbit_coupling_included": true, "bare_ionisation_energy_eV": 2.67, "bare_electron_affinity_eV": 1.72}, "film": {"formula": "Cr3C2", "space_group": "Pnma", "lattice_lengths_A": [5.432, 2.79, 11.383], "face": "(001)", "cells_in_the_ending": 1, "outer_planes_before_relaxing": "Cr, CrC at 0.4 Å, CrC at 1.8 Å, Cr at 2.2 Å", "on_the_relaxed_bare_face": "each element's outermost atom lies at a depth of 0.0 Å for Cr and 0.4 Å for C", "note": "The lattice lengths are the unstrained crystal's, and the bare levels the strained film's.", "bare_work_function_eV": 4.93}, "fit": "7 cells of Cr₃C₂(001) on 2 of Ba₄Sb₂O(101), with [100] along [010], in 99.6 Å² and 210 atoms; the film is strained by −2.9% and −3.3% in the plane and +3.0% along its normal", "values": {"electron_barrier_eV": 0.05, "hole_barrier_eV": 0.91, "work_of_separation_J_per_m2": 1.52, "shortest_distance_across_A": 2.68, "interface_dipole_eV": 3.17}, "standard_errors": {"electron_barrier_eV": 0.2, "hole_barrier_eV": 0.2, "interface_dipole_eV": 0.2}, "definitions": {"electron_barrier_eV": "The substrate's conduction edge less the Fermi level.", "hole_barrier_eV": "The Fermi level less the substrate's valence edge.", "work_of_separation_J_per_m2": "The energy to part the interface into two relaxed slabs, with the film still strained.", "shortest_distance_across_A": "The shortest distance between an atom of the substrate and one of the film.", "interface_dipole_eV": "How far joining raises the film's levels against the substrate's, from where a common vacuum level puts them.", "standard_errors": "Rough allowances for tied endings, a field in a slab, charge in r²SCAN's bands or a semimetal's gap on the k-mesh. They aren't statistical, and leave out the method's own error."}, "search": ["the learned potential PET-MAD, with D3's dispersion, relaxed 48 placings of 4 pairs of endings, and has a work of separation of 1.46 J/m² for this one", "Ba₄Sb₂O ends, before relaxing and in one cell of its face, in Ba, Sb at 1.0 Å, Ba at 1.7 Å, Sb at 2.4 Å", "Cr₃C₂ ends, before relaxing and in one cell of its face, in Cr, CrC at 0.4 Å, CrC at 1.8 Å, Cr at 2.2 Å"], "other_endings": ["in the same DFT with Cr₃C₂ ending in CrC, CrC at 0.9 Å, Cr at 2.3 Å, CrC at 2.7 Å, which ranks 0.30 J/m² behind: electron barrier 0.26 eV, hole barrier 0.69 eV, dipole +2.51 eV and work of separation 1.22 J/m², with a bare work function of 4.49 eV for Cr₃C₂ and Cr–Sb nearest across (its joined cell's furthest atom, of Ba, moved 1.22 Å; less sure, for a rearranged joined cell)", "in the same DFT with Ba₄Sb₂O ending in BaO, Ba at 0.9 Å, Sb at 1.8 Å, Ba at 2.5 Å, which ranks 0.38 J/m² behind: electron barrier 0.71 eV, hole barrier 0.24 eV, dipole +3.10 eV and work of separation 1.15 J/m², with a bare ionisation energy of 2.07 eV for Ba₄Sb₂O and Cr–O nearest across (its joined cell's furthest atom, of O, moved 0.59 Å; less sure, for a field in a slab)"], "bonding": "shortest distance across 2.68 Å (Cr–Sb, the film's atom first); contacts within 1.17 times their covalent radii and 0.7 Å of both atoms' shortest: Cr–Sb 6.0 per nm² at 2.68–2.85 Å, Cr–Ba 4.0 per nm² at 2.95–3.21 Å, C–Ba 1.0 per nm² at 3.31 Å", "structure": {"cell_A": [[5.251, 0.0, 0.0], [0.0, 18.972, 0.0], [0.0, 0.0, 50.4]], "symbols": "Ba O Ba Sb Ba Sb Ba Ba O Ba Sb Ba Sb Ba Ba O Ba Sb Ba Sb Ba Ba O Ba Sb Ba Sb Ba Ba O Ba Sb Ba Sb Ba Ba O Ba Sb Ba Sb Ba Ba O Ba Sb Ba Sb Ba Ba O Ba Sb Ba Sb Ba Ba O Ba Sb Ba Sb Ba Ba O Ba Sb Ba Sb Ba C Cr Cr C Cr Cr C C Cr Cr C Cr Cr C Cr Cr C C Cr Cr C Cr Cr C Cr Cr C C Cr Cr C Cr Cr C Cr Cr C C Cr Cr C Cr Cr C Cr Cr C C Cr Cr C Cr Cr C Cr Cr C C Cr Cr C Cr Cr C Cr Cr C C Cr Cr C Cr Cr C Cr Cr C C Cr Cr C Cr Cr C Cr Cr C C Cr Cr C Cr Cr C Cr Cr C C Cr Cr C Cr Cr C Cr Cr C C Cr Cr C Cr Cr C Cr Cr C C Cr Cr C Cr Cr C Cr Cr C C Cr Cr C Cr Cr C Cr Cr C C Cr Cr", "substrate_atoms": 70, "positions_from_the_learned_potential_A": [[2.62, 7.1, 7.22], [5.25, 7.79, 7.46], [2.62, 0.59, 8.39], [2.63, 4.11, 9.12], [0.0, 6.33, 9.65], [2.62, 8.91, 10.39], [0.0, 2.84, 11.4], [2.63, 5.81, 12.24], [0.0, 5.81, 12.24], [0.0, 8.8, 13.1], [2.63, 2.68, 14.07], [0.0, 5.09, 14.77], [2.63, 7.5, 15.46], [5.25, 1.37, 16.43], [2.63, 4.36, 17.29], [0.0, 4.36, 17.29], [0.0, 7.35, 18.15], [2.63, 1.22, 19.12], [0.0, 3.63, 19.81], [2.63, 6.04, 20.51], [2.63, 9.41, 21.48], [2.63, 2.91, 22.34], [0.0, 2.91, 22.34], [0.0, 5.89, 23.2], [5.25, 9.26, 24.17], [0.0, 2.18, 24.86], [2.63, 4.59, 25.55], [2.72, 7.9, 26.32], [2.5, 1.45, 27.46], [5.09, 1.81, 27.58], [5.23, 4.36, 28.0], [0.2, 7.86, 28.79], [4.89, 0.72, 30.24], [1.96, 3.07, 30.81], [2.82, 6.4, 30.4], [5.25, 16.58, 7.22], [2.62, 17.28, 7.46], [5.25, 10.08, 8.39], [0.0, 13.6, 9.12], [2.63, 15.82, 9.65], [5.25, 18.4, 10.39], [2.63, 12.32, 11.4], [0.0, 15.3, 12.24], [2.63, 15.3, 12.24], [2.63, 18.29, 13.1], [5.25, 12.16, 14.07], [2.63, 14.57, 14.77], [0.0, 16.98, 15.46], [2.63, 10.86, 16.43], [0.0, 13.85, 17.29], [2.63, 13.85, 17.29], [2.63, 16.83, 18.15], [5.25, 10.71, 19.12], [2.63, 13.12, 19.81], [0.0, 15.53, 20.51], [5.25, 18.89, 21.48], [0.0, 12.39, 22.34], [2.63, 12.39, 22.34], [2.63, 15.38, 23.2], [2.63, 18.74, 24.17], [2.63, 11.67, 24.86], [0.0, 14.08, 25.55], [5.15, 17.4, 26.38], [0.13, 10.96, 27.46], [2.78, 11.33, 27.61], [2.63, 13.87, 28.04], [2.42, 17.36, 28.89], [3.02, 10.18, 30.19], [0.65, 12.52, 30.92], [5.05, 15.89, 30.62], [0.27, 6.96, 43.18], [4.18, 5.6, 43.04], [1.48, 5.6, 42.59], [2.94, 6.96, 42.32], [5.13, 6.96, 41.08], [3.17, 5.6, 40.76], [1.22, 5.6, 40.58], [3.7, 6.96, 39.38], [1.73, 6.96, 39.18], [5.01, 5.61, 38.78], [1.86, 5.6, 37.66], [3.37, 6.96, 37.33], [0.76, 6.96, 36.76], [4.5, 5.6, 36.46], [2.38, 5.6, 35.3], [4.37, 6.96, 34.93], [1.04, 6.96, 34.68], [3.81, 5.62, 33.6], [0.52, 5.63, 33.35], [2.49, 6.99, 33.19], [0.27, 9.67, 43.18], [4.18, 8.31, 43.04], [1.48, 8.31, 42.59], [2.94, 9.67, 42.32], [5.13, 9.67, 41.08], [3.17, 8.32, 40.76], [1.22, 8.31, 40.58], [3.7, 9.67, 39.38], [1.73, 9.67, 39.18], [5.01, 8.32, 38.78], [1.86, 8.32, 37.66], [3.37, 9.68, 37.33], [0.76, 9.68, 36.75], [4.49, 8.32, 36.45], [2.36, 8.33, 35.31], [4.36, 9.69, 34.91], [1.03, 9.67, 34.63], [3.79, 8.32, 33.62], [0.51, 8.3, 33.28], [2.48, 9.63, 33.16], [0.27, 12.38, 43.18], [4.18, 11.02, 43.04], [1.48, 11.02, 42.59], [2.94, 12.38, 42.32], [5.13, 12.38, 41.08], [3.17, 11.03, 40.76], [1.22, 11.03, 40.58], [3.7, 12.38, 39.38], [1.73, 12.38, 39.18], [5.01, 11.03, 38.78], [1.85, 11.03, 37.66], [3.37, 12.38, 37.32], [0.75, 12.38, 36.74], [4.49, 11.03, 36.43], [2.35, 11.04, 35.26], [4.34, 12.37, 34.89], [1.03, 12.38, 34.58], [3.73, 11.02, 33.6], [0.46, 11.02, 33.23], [2.49, 12.38, 33.03], [0.27, 15.09, 43.18], [4.18, 13.73, 43.04], [1.48, 13.74, 42.59], [2.94, 15.09, 42.32], [5.13, 15.09, 41.08], [3.17, 13.74, 40.76], [1.22, 13.74, 40.58], [3.7, 15.09, 39.38], [1.73, 15.09, 39.18], [5.01, 13.74, 38.78], [1.85, 13.73, 37.66], [3.37, 15.09, 37.33], [0.75, 15.09, 36.76], [4.48, 13.73, 36.43], [2.36, 13.72, 35.29], [4.36, 15.09, 34.91], [1.05, 15.07, 34.7], [3.72, 13.74, 33.63], [0.44, 13.75, 33.3], [2.46, 15.12, 33.18], [0.27, 17.8, 43.18], [4.18, 16.45, 43.04], [1.48, 16.45, 42.59], [2.94, 17.8, 42.32], [5.13, 17.8, 41.08], [3.17, 16.45, 40.76], [1.22, 16.45, 40.58], [3.7, 17.8, 39.38], [1.73, 17.8, 39.18], [5.01, 16.45, 38.78], [1.86, 16.45, 37.66], [3.37, 17.81, 37.33], [0.75, 17.81, 36.76], [4.48, 16.45, 36.43], [2.38, 16.46, 35.31], [4.36, 17.81, 34.9], [1.07, 17.82, 34.73], [3.83, 16.44, 33.54], [0.56, 16.47, 33.43], [2.5, 17.79, 33.06], [0.27, 1.54, 43.18], [4.18, 0.18, 43.04], [1.48, 0.18, 42.59], [2.94, 1.54, 42.32], [5.13, 1.54, 41.08], [3.17, 0.18, 40.76], [1.22, 0.18, 40.58], [3.7, 1.54, 39.38], [1.73, 1.54, 39.18], [5.01, 0.19, 38.78], [1.86, 0.19, 37.66], [3.38, 1.55, 37.32], [0.77, 1.54, 36.74], [4.49, 0.19, 36.43], [2.39, 0.2, 35.27], [4.39, 1.53, 34.89], [1.09, 1.56, 34.59], [3.82, 0.18, 33.52], [0.56, 0.14, 33.35], [2.53, 1.54, 33.0], [0.27, 4.25, 43.18], [4.18, 2.89, 43.04], [1.48, 2.89, 42.59], [2.94, 4.25, 42.32], [5.13, 4.25, 41.08], [3.17, 2.89, 40.76], [1.22, 2.89, 40.58], [3.7, 4.25, 39.38], [1.73, 4.25, 39.18], [5.01, 2.9, 38.78], [1.86, 2.89, 37.67], [3.38, 4.24, 37.33], [0.77, 4.24, 36.74], [4.5, 2.89, 36.43], [2.39, 2.89, 35.25], [4.39, 4.25, 34.91], [1.08, 4.23, 34.59], [3.79, 2.88, 33.63], [0.5, 2.89, 33.25], [2.57, 4.26, 33.08]], "relaxed_positions_A": [[2.62, 7.1, 7.22], [5.25, 7.79, 7.46], [2.62, 0.59, 8.39], [2.63, 4.11, 9.12], [0.0, 6.33, 9.65], [2.62, 8.91, 10.39], [0.0, 2.84, 11.4], [2.63, 5.81, 12.24], [0.0, 5.81, 12.24], [0.0, 8.8, 13.1], [2.63, 2.68, 14.07], [0.0, 5.09, 14.77], [2.63, 7.5, 15.46], [5.25, 1.37, 16.43], [2.63, 4.36, 17.29], [0.0, 4.36, 17.29], [0.0, 7.35, 18.15], [2.63, 1.22, 19.12], [0.0, 3.63, 19.81], [2.63, 6.04, 20.51], [2.63, 9.41, 21.48], [2.63, 2.91, 22.34], [0.0, 2.91, 22.34], [0.0, 5.89, 23.2], [5.25, 9.26, 24.17], [0.0, 2.18, 24.86], [2.63, 4.59, 25.55], [2.69, 7.92, 26.33], [2.51, 1.44, 27.53], [5.12, 1.76, 27.5], [5.21, 4.28, 28.05], [0.11, 7.81, 28.73], [4.93, 0.6, 30.34], [1.96, 3.04, 30.85], [2.7, 6.37, 30.38], [5.25, 16.58, 7.22], [2.62, 17.28, 7.46], [5.25, 10.08, 8.39], [0.0, 13.6, 9.12], [2.63, 15.82, 9.65], [5.25, 18.4, 10.39], [2.63, 12.32, 11.4], [0.0, 15.3, 12.24], [2.63, 15.3, 12.24], [2.63, 18.29, 13.1], [5.25, 12.16, 14.07], [2.63, 14.57, 14.77], [0.0, 16.98, 15.46], [2.63, 10.86, 16.43], [0.0, 13.85, 17.29], [2.63, 13.85, 17.29], [2.63, 16.83, 18.15], [5.25, 10.71, 19.12], [2.63, 13.12, 19.81], [0.0, 15.53, 20.51], [5.25, 18.89, 21.48], [0.0, 12.39, 22.34], [2.63, 12.39, 22.34], [2.63, 15.38, 23.2], [2.63, 18.74, 24.17], [2.63, 11.67, 24.86], [0.0, 14.08, 25.55], [5.16, 17.43, 26.41], [0.11, 10.96, 27.51], [2.75, 11.3, 27.55], [2.63, 13.83, 28.07], [2.45, 17.29, 28.86], [2.97, 10.14, 30.21], [0.65, 12.5, 30.96], [5.08, 15.83, 30.6], [0.28, 6.98, 43.21], [4.19, 5.63, 43.07], [1.49, 5.63, 42.62], [2.95, 6.98, 42.36], [5.14, 6.99, 41.11], [3.18, 5.63, 40.8], [1.23, 5.63, 40.61], [3.72, 6.99, 39.41], [1.74, 6.98, 39.22], [5.02, 5.63, 38.82], [1.88, 5.63, 37.68], [3.39, 6.99, 37.36], [0.78, 6.99, 36.79], [4.52, 5.63, 36.49], [2.38, 5.62, 35.34], [4.38, 6.98, 34.98], [1.05, 6.98, 34.71], [3.82, 5.65, 33.61], [0.53, 5.64, 33.38], [2.52, 7.02, 33.25], [0.28, 9.69, 43.21], [4.19, 8.34, 43.07], [1.49, 8.34, 42.62], [2.95, 9.69, 42.36], [5.14, 9.7, 41.11], [3.18, 8.34, 40.8], [1.23, 8.34, 40.61], [3.72, 9.7, 39.41], [1.74, 9.69, 39.22], [5.02, 8.34, 38.82], [1.87, 8.35, 37.69], [3.39, 9.71, 37.36], [0.78, 9.7, 36.78], [4.5, 8.35, 36.47], [2.37, 8.36, 35.32], [4.37, 9.71, 34.96], [1.03, 9.69, 34.68], [3.84, 8.34, 33.62], [0.52, 8.32, 33.34], [2.51, 9.63, 33.22], [0.28, 12.4, 43.21], [4.19, 11.05, 43.07], [1.49, 11.05, 42.62], [2.95, 12.4, 42.36], [5.14, 12.41, 41.11], [3.18, 11.05, 40.8], [1.23, 11.05, 40.61], [3.72, 12.41, 39.41], [1.74, 12.41, 39.22], [5.02, 11.05, 38.82], [1.87, 11.06, 37.69], [3.39, 12.41, 37.36], [0.77, 12.4, 36.76], [4.5, 11.06, 36.46], [2.34, 11.06, 35.26], [4.34, 12.4, 34.93], [1.02, 12.4, 34.64], [3.76, 11.03, 33.58], [0.46, 11.04, 33.28], [2.49, 12.41, 33.11], [0.28, 15.11, 43.21], [4.19, 13.76, 43.07], [1.49, 13.76, 42.62], [2.95, 15.11, 42.36], [5.14, 15.12, 41.11], [3.18, 13.76, 40.8], [1.23, 13.76, 40.61], [3.72, 15.12, 39.41], [1.74, 15.12, 39.22], [5.02, 13.76, 38.82], [1.87, 13.76, 37.69], [3.39, 15.11, 37.36], [0.77, 15.11, 36.78], [4.5, 13.75, 36.45], [2.34, 13.75, 35.27], [4.36, 15.11, 34.95], [1.03, 15.11, 34.71], [3.72, 13.78, 33.62], [0.45, 13.77, 33.33], [2.45, 15.14, 33.2], [0.28, 17.82, 43.21], [4.19, 16.47, 43.07], [1.49, 16.47, 42.62], [2.95, 17.82, 42.36], [5.14, 17.83, 41.11], [3.18, 16.47, 40.8], [1.23, 16.47, 40.61], [3.72, 17.83, 39.41], [1.74, 17.83, 39.22], [5.02, 16.47, 38.82], [1.87, 16.47, 37.69], [3.39, 17.83, 37.36], [0.78, 17.83, 36.78], [4.49, 16.47, 36.46], [2.38, 16.46, 35.29], [4.36, 17.83, 34.96], [1.07, 17.85, 34.73], [3.8, 16.47, 33.57], [0.52, 16.51, 33.42], [2.5, 17.82, 33.11], [0.28, 1.56, 43.21], [4.19, 0.21, 43.07], [1.49, 0.21, 42.62], [2.95, 1.56, 42.36], [5.14, 1.57, 41.11], [3.18, 0.21, 40.8], [1.23, 0.21, 40.61], [3.72, 1.57, 39.41], [1.74, 1.56, 39.22], [5.02, 0.21, 38.82], [1.88, 0.21, 37.69], [3.39, 1.57, 37.36], [0.79, 1.57, 36.77], [4.51, 0.21, 36.47], [2.39, 0.22, 35.3], [4.38, 1.56, 34.95], [1.08, 1.58, 34.65], [3.81, 0.2, 33.57], [0.53, 0.2, 33.4], [2.58, 1.58, 33.06], [0.28, 4.27, 43.21], [4.19, 2.92, 43.07], [1.49, 2.92, 42.62], [2.95, 4.27, 42.36], [5.14, 4.28, 41.11], [3.18, 2.92, 40.8], [1.23, 2.92, 40.61], [3.72, 4.28, 39.41], [1.74, 4.27, 39.22], [5.02, 2.92, 38.82], [1.88, 2.92, 37.7], [3.39, 4.27, 37.36], [0.79, 4.26, 36.78], [4.52, 2.92, 36.46], [2.38, 2.91, 35.25], [4.39, 4.28, 34.97], [1.08, 4.26, 34.65], [3.84, 2.92, 33.62], [0.5, 2.92, 33.3], [2.58, 4.29, 33.14]], "largest_force_eV_per_A": 0.077}, "notes_on_the_results": {"warnings": ["Alone, the slab of Ba₄Sb₂O carries a field, by which its bare levels were moved 0.12 eV.", "The Fermi level has reached r²SCAN's own conduction band, whose carriers hold it back, so the barriers are less sure. The edges are read just behind the relaxed atoms.", "The joined cell has rearranged, moving an atom of Ba in Ba₄Sb₂O by 1.2 Å, and another search could end elsewhere."]}, "run_times": ["structure search with the learned potential PET-MAD and D3 (210 atoms): 427 s on 16 vCPUs (AMD EPYC).", "r²SCAN+rVV10 potentials and edges of a bulk crystal in our DFT code (7 atoms): 7 s on 16 vCPUs (AMD EPYC).", "HSE06 band edges of a bulk crystal in our DFT code (7 atoms): 7 s on 16 vCPUs (AMD EPYC).", "r²SCAN+rVV10 relaxation of a slab in our DFT code, 7 runs (70 to 210 atoms): 142 to 2,214 s each on 16 vCPUs (AMD EPYC).", "r²SCAN+rVV10 single point of a slab in our DFT code, 7 runs (70 to 210 atoms): 96 to 780 s each on 16 vCPUs (AMD EPYC, Intel Xeon)."]}